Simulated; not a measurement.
{"title": "A surface atom takes a neighbour's end group (the surface: 4H-SiC(0001), with one F on each top Si atom; the site: 1; the atom's end groups: F₃; the atom's bonds to the solid: 1; the earlier steps: 2 × F₂; the group that moves: F)", "sort": "a surface atom takes a neighbour's end group", "series": [{"series": "A surface atom takes a neighbour's end group (the atom's end groups: F₃; the atom's bonds to the solid: 1; the earlier steps: 2 × F₂; the group that moves: F)", "what_changes": "the surface and its site", "here": "4H-SiC(0001), with one F on each top Si atom; site 1; (*C)SiF₃"}], "method": "The structures were to be converged with r²SCAN+rVV10 on a slab, in VASP 6.6.1, after any search for them with a learned potential.", "no_result": "The step wasn't searched, since the product of the earlier step (*C)₃SiF + F₂(g) → (*C)₂SiF₂ + *CF rearranged as it relaxed. ", "run_times": ["r²SCAN+rVV10 relaxation in VASP, with the learned potential PET-MAD choosing the steps, 2 runs (120 atoms): 373 to 444 s each on 16 vCPUs (AMD EPYC).", "r²SCAN+rVV10 single point in VASP, after a rough start in RPBE, 4 runs (120 to 122 atoms): 179 to 358 s each on 32 vCPUs (AMD EPYC).", "search for the lowest product with the learned potential PET-MAD and D3(BJ), 2 runs (122 atoms): 381 to 435 s each on 16 vCPUs (AMD EPYC).", "r²SCAN+rVV10 relaxation of a molecule in VASP, with the learned potential PET-MAD choosing the steps (2 atoms): 123 s on 8 vCPUs (AMD EPYC).", "r²SCAN+rVV10 single point of a molecule in VASP, after a rough start in RPBE (2 atoms): 95 s on 8 vCPUs (AMD EPYC).", "r²SCAN+rVV10 relaxation in VASP, with the learned potential PET-MAD choosing the steps, 2 runs (122 atoms): 221 to 308 s each on 32 vCPUs (AMD EPYC, Intel Xeon)."]}